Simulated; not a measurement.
{"formula": "La8RhIn3", "space_group": "P6_3mc", "property": "orbital make-up of the electronic states", "method": {"name": "r²SCAN, with Löwdin's projections of the states", "program": "our DFT code", "known_error": "In our tests on 61 crystals, our DFT code and VASP agreed within 0.05 eV on a centre and 1 point on a share nine times in ten, but another choice of orbitals often changes a share by 10 to 60% of itself, and typically moves a centre by 0.1 eV, or by 0.3 for an early metal's d and 0.7 for a metal's p."}, "notes": ["Our DFT code projects the states on free atoms' orbitals, made orthogonal by Löwdin's method, and our own script averages over energy, so counts and shares are approximate.", "A shell's centre is the mean energy of the middle 80% of its filled states, over all its element's atoms, and its marks are the means around their 10% and 90% points. Its count includes its share of the bonds, so a formally empty shell has one too.", "Energies are from the Fermi level, and states are counted down to −12 eV, or −17 for La 5d, In 5s and In 5p. A shell may have gaps between its marks, so its centre is a mean and needn't be a level. Weight in a distant band can pull a mark far out, and the centre too.", "Densities of states are of both spins, and are converged to about 5%, except beside narrow peaks and in dips. Those at the Fermi level are averaged over about 0.1 eV, so beside a steep edge they take in its tail.", "The rest of the states lies in shells that aren't named, such as most elements' outer s, or in no orbital, as between the atoms. Most metals' empty p shells aren't projected on, so their neighbours' counts and shares take in part of that weight.", "The d shell of La is wide enough to take in part of the neighbours' states, so its weight in the filled states and at the Fermi level can be too high.", "The f shell of La is empty in the free atom, so its count is mixed in from other states, and its weight in the filled states and at the Fermi level depends much on the projection.", "These states are calculated without spin–orbit coupling, which would split In 5p."], "structure": {"cell": {"a": 11.068, "c": 7.184}, "sites": [["La", "2a", 0, 0, 0], ["La", "2b", "1/3", "2/3", 0.1244], ["La", "6c", 0.1755, 0.8245, 0.7769], ["La", "6c", 0.4659, 0.5341, 0.5164], ["Rh", "2b", "1/3", "2/3", 0.7201], ["In", "6c", 0.1646, 0.8354, 0.2585]], "relaxed_in": "r²SCAN", "starting_structure": "a guess, made by putting other elements into another crystal's structure, and relaxing or resizing it with learned potentials"}, "values": {"filled_shells": {"La 5d": {"electrons_per_atom": 2.2, "centre_eV": -1.5, "lower_mark_eV": -4.0, "upper_mark_eV": -0.4}, "La 4f": {"electrons_per_atom": 0.1, "centre_eV": -1.24, "lower_mark_eV": -3.1, "upper_mark_eV": -0.3}, "Rh 4d": {"electrons_per_atom": 8.2, "centre_eV": -2.81, "lower_mark_eV": -3.1, "upper_mark_eV": -2.0}, "In 5s": {"electrons_per_atom": 1.2, "centre_eV": -5.39, "lower_mark_eV": -5.8, "upper_mark_eV": -4.7}, "In 5p": {"electrons_per_atom": 2.2, "centre_eV": -1.38, "lower_mark_eV": -2.3, "upper_mark_eV": -0.6}}, "states_at_the_fermi_level_per_eV_per_atom": 0.42, "mean_states_per_eV_per_atom_in_ranges_from_the_fermi_level": {"−1.5 to 0 eV": 0.9, "−0.3 to 0 eV": 0.52, "0 to 0.3 eV": 1.13, "0 to 1.5 eV": 1.54}, "shares_at_the_fermi_level_percent": {"La 5d": 67, "In 5p": 12, "La 4f": 9, "Rh 4d": 3, "In 5s": 1, "the rest": 7}, "states_at_the_fermi_level_per_eV_per_atom_of_its_element": {"La 5d": 0.42, "La 4f": 0.058, "Rh 4d": 0.17, "In 5s": 0.011, "In 5p": 0.2}}, "ground_state": {"method": "r²SCAN", "program": "our DFT code", "energy_above_hull_meV_per_atom": 0, "magnetic_order": "none"}, "notes_on_the_results": {"notes": ["Within 1.5 eV of the Fermi level the density of states, per eV and atom and averaged over about 0.1 eV, is highest (2.66) at the upper end of that range. Within 1.5 eV of the Fermi level it is lowest (0.37) at −0.05 eV."]}, "run_times": {"this_property": ["Our DFT code, r²SCAN single point with density of states (24 atoms, 80 k-points, 441-point k-mesh for the density of states): 4.8 min on 16 vCPUs (Intel Xeon)."]}}